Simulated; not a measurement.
{"formula": "Sc8CuIn3", "space_group": "P6_3mc", "property": "Bader charges", "method": {"name": "r²SCAN, with Bader's analysis of the density", "program": "our DFT code", "known_error": "In our tests on over 100 crystals, our DFT code's and VASP's mean charges of an element differed by 0.01 e in the median, and by about 0.3 e at most, in perchlorates, where our DFT code's match a calculation with all the electrons."}, "notes": ["Sites are numbered by element in the order of the structure's list, and are given only where an element's atoms differ by 0.05 e or more.", "A Bader charge is not an oxidation state: in a salt it's usually smaller, and in an alloy it also counts how the atoms share the space.", "Our own script averages the atoms' charges, and gives any maximum of the density on a bond between two like atoms of a non-metal or metalloid to those atoms.", "Electrons between the atoms, as in an electride, count as an atom's unless the density has a maximum there.", "The remaining notes are on the crystal's structure and ground state.", "r²SCAN can give a metal moments that are too large, or that the real one lacks, and can choose the wrong order."], "caution": "The crystal's structure or ground state is in some doubt; see the notes after the results.", "values": {"mean_charges_e": {"Sc": 1.27, "Cu": -2.76, "In": -2.47}, "charges_of_unlike_sites_e": {"Sc1": 1.28, "Sc2": 1.33, "Sc3": 1.29, "Sc4": 1.23}, "mean_basin_volumes_Å3": {"Sc": 14.2, "Cu": 33.3, "In": 39.9}}, "structure": {"cell": {"a": 9.857, "c": 6.341}, "sites": [["Sc", "2a", 0, 0, 0], ["Sc", "2b", "1/3", "2/3", 0.1271], ["Sc", "6c", 0.1767, 0.8233, 0.7639], ["Sc", "6c", 0.4792, 0.5208, 0.4863], ["Cu", "2b", "1/3", "2/3", 0.7171], ["In", "6c", 0.1648, 0.8352, 0.2472]], "relaxed_in": "r²SCAN", "starting_structure": "a guess, made by putting other elements into another crystal's structure, and relaxing or resizing it with learned potentials"}, "ground_state": {"method": "r²SCAN", "program": "our DFT code", "energy_above_hull_meV_per_atom": 9, "magnetic_order": "ferromagnetic", "kind_of_order_is_decided_in_this_method": false}, "notes_on_the_results": {"notes": ["The remaining notes are on the crystal's structure and ground state.", "The magnetic order is undecided, since the lowest states are too close to rank with confidence."]}, "run_times": {"this_property": ["Our DFT code, r²SCAN single point with Bader charges (24 atoms, 288 k-points, spin-polarised): 5.4 min on 16 vCPUs (Intel Xeon)."]}}